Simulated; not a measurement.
{"property": "nucleation of a metal on a surface: a small cluster, flat against heaped", "metal": "Zn", "atoms": 6, "substrate": "Ru(0001), with a full layer of H in fcc hollows", "series": ["Zn clusters on Ru(0001), with a full layer of H in fcc hollows, by the number of atoms", "Clusters of 6 atoms on Ru(0001), with a full layer of H in fcc hollows, by the metal", "Clusters of 6 Zn atoms, by the substrate"], "slab": "The slab was cut from the bulk crystal, with 4 atomic layers. The lowest 2 are held at the bulk's places. Its cell has 80 atoms.", "method": "Plane-wave PAW DFT, with a dipole correction, a 3×3 k-mesh and 0.15 eV of Gaussian smearing, from which the energies are extrapolated to none. r²SCAN+rVV10 (cutoff 510 eV) chose the structures. RPBE (510 eV) and PBEsol (510 eV) relaxed those again wherever they give a value, with no wider search. All are on r²SCAN+rVV10's lattice. In the DFT code each final energy had a search for lower electronic states with collinear spins, which doesn't try every magnetic order. There is no spin–orbit, zero-point or thermal term, and no vibrations were calculated. The free atom is in each method's lowest state, which needn't be the real atom's.", "search": "The learned potentials PET-MAD-S v1.6.0 and PET-OMat-S v1.0.0 (with D3) and a third one relaxed 490 random, grown and altered starts, and any that split or came within 4.3 Å of its periodic image was dropped. r²SCAN+rVV10 at 450 eV on a 2×2 k-mesh shifted off Γ began to relax 26 of their low structures, and went on with 8, of which 5 had the full settings. A potential also chose some of the relaxations' steps, but every structure here ends on DFT's own forces (at most 0.06 eV/Å, or 0.08 in the other relaxed methods).", "definitions": "A cluster is heaped if an atom sits on top of others, or stands over 1.2 Å above one and clearly further from the slab, so an upright one counts. Any other is called flat, and can be tilted, puckered or even three-dimensional. Either may be a saddle. One under which a bond of the slab has parted counts apart, as reacted. Reactions, alloying and defects weren't searched for. But for their difference, the energies are of the lower of flat and heaped, and a positive binding is a gain.", "known_errors": "This method missed our own marks against measurements. In r²SCAN+rVV10, dimers' binding on metals had a median error of 47% (0.09 eV; always guessing the measured median gives 34%), too strong in 6 of 14, with the right sign in 10 of 11 changes over 0.1 eV. Lone atoms' binding, nearly all on metals, had a median error of 26% (0.53 eV; always guessing the measured median gives 15%), too strong in 21 of 26, with the right sign in 48 of 62 changes over 0.1 eV. Whether the flat cluster of six is the lower gave the observed wetting in 50 of 59 pairs, and wrongly said 'wets' in 9 and 'does not wet' in 0, while guessing that metals alone are wetted gets 50. No nitride, silica or passivated face was among these. A search of twice the effort from another seed, on 25 random pairs of this sort, ended over 0.1 eV lower for 8 of 129 structures and as much higher for 1 (by at most 1.2 eV, or 11% of that one's binding against free atoms). It found 6 forms that the first hadn't, and missed 3. With a denser mesh (and a metal one layer thicker) or a wider sheet, the binding per atom of 12 clusters of four against free atoms moved by at most 0.09 eV (2%). Heaped less flat moved by at most 0.11 eV (10% of its mean size), but for one case whose new search missed the lowest heap, by 2.0 eV.", "doubts": ["Some of these results are doubtful; see the notes after them."], "energies_eV": {"heaped less flat, for the whole cluster (positive if flat is lower)": {"r²SCAN+rVV10": 0.28, "RPBE": 0.06, "PBEsol": 0.43}, "binding per atom, against lone adatoms": {"r²SCAN+rVV10": 0.57, "PBEsol": 0.54}, "binding of the last atom, against a lone adatom": {"r²SCAN+rVV10": 0.7, "PBEsol": 0.68}, "energy per atom over the bulk metal": {"r²SCAN+rVV10": 0.41, "RPBE": 0.41, "PBEsol": 0.36}, "binding per atom, against free atoms": {"r²SCAN+rVV10": 1.27, "RPBE": 0.33, "PBEsol": 1.22}, "binding against two clusters, of 4 and 2 atoms": {"r²SCAN+rVV10": 0.69, "RPBE": 0.48}, "binding against two clusters, of 3 and 3 atoms": {"r²SCAN+rVV10": 0.56, "RPBE": 0.36, "PBEsol": 0.51}}, "agreement_on_the_sign": {"heaped less flat, for the whole cluster (positive if flat is lower)": "all 3 methods agree", "binding per atom, against lone adatoms": "all 2 methods agree"}, "reacted_over_the_lowest_intact_in_r²SCAN+rVV10_eV": -0.26, "structures_in_r²SCAN+rVV10": {"surface_cell_ang": [[10.79, 0.0], [-5.39, 9.34]], "flat": {"shape": "planar", "raised_atoms": 0, "distances_between_neighbours_ang": [2.54, 2.54, 2.54, 2.54, 2.54, 2.54, 2.69, 2.69, 2.69], "each_atom's_nearest_in_the_slab_ang": ["H 2.10, H 2.29, H 2.29, Ru 2.63, Ru 2.80, Ru 2.80", "H 2.10, H 2.29, H 2.29, Ru 2.63, Ru 2.80, Ru 2.80", "H 2.03, H 2.19, H 2.19, Ru 2.59, Ru 2.64, Ru 2.64", "H 2.10, H 2.29, H 2.29, Ru 2.63, Ru 2.80, Ru 2.80", "H 2.03, H 2.19, H 2.19, Ru 2.59, Ru 2.64, Ru 2.64", "H 2.03, H 2.19, H 2.19, Ru 2.59, Ru 2.64, Ru 2.64"], "heights_over_the_clean_slab's_highest_atom_but_H_ang": [2.24, 2.24, 2.12, 2.24, 2.12, 2.12], "largest_move_of_a_slab_atom_but_H_ang": 0.12, "bader_charge_e": 1.74, "atoms'_Hirshfeld_moments_muB": [0.0, 0.0, 0.0, 0.0, 0.0, 0.0], "moment_of_the_cell_muB": 0.0, "work_function_eV": 4.15, "binding_within_the_cluster_lifted_off_and_frozen_eV": 1.63, "binding_of_that_frozen_cluster_to_the_slab_eV": 6.01, "distance_to_its_periodic_image_ang": 5.7, "atoms_from_its_middle_ang": ["Zn 1.34 -0.78 0.06", "Zn -1.34 -0.78 0.06", "Zn 0.00 -2.93 -0.06", "Zn 0.00 1.55 0.06", "Zn 2.54 1.47 -0.06", "Zn -2.54 1.47 -0.06"], "nearest_slab_atoms_ang": ["H 0.00 -4.69 -1.06", "H 4.06 2.35 -1.06", "H -4.06 2.35 -1.07", "H 0.00 0.00 -1.36", "H 3.38 -0.37 -0.91", "H 2.01 -2.74 -0.91", "H -2.01 -2.74 -0.91", "H 1.37 3.11 -0.91", "H -1.36 3.11 -0.91", "H -3.37 -0.37 -0.91", "Ru 1.36 0.79 -2.27", "Ru 0.00 -1.57 -2.27", "Ru -1.36 0.79 -2.27", "Ru 2.69 -1.55 -2.07", "Ru -2.69 -1.55 -2.07", "Ru 0.00 3.11 -2.07", "Ru 2.69 3.10 -2.12", "Ru -1.34 -3.88 -2.12", "Ru 4.03 0.77 -2.12", "Ru -2.69 3.10 -2.12", "Ru 1.34 -3.88 -2.12", "Ru -4.03 0.77 -2.12", "H 5.39 0.15 -1.12", "H 2.57 -4.75 -1.12", "H -2.57 -4.74 -1.13", "H 0.00 4.70 -1.15", "H -4.07 -2.35 -1.15", "H 4.07 -2.35 -1.15"]}, "heaped": {"shape": "three-dimensional", "raised_atoms": 1, "distances_between_neighbours_ang": [2.4, 2.48, 2.48, 2.54, 2.55, 2.64, 2.72, 2.72, 2.99, 3.01], "each_atom's_nearest_in_the_slab_ang": ["H 2.07, H 2.19, H 2.20, Ru 2.57", "H 1.94, H 2.11, Ru 2.62, Ru 2.69, Ru 2.82", "H 1.95, H 2.11, Ru 2.62, Ru 2.69, Ru 2.81", "H 1.97, H 2.17, H 2.26, Ru 2.61, Ru 2.74, Ru 2.77", "H 1.97, H 2.16, H 2.26, Ru 2.62, Ru 2.74, Ru 2.76", "H 2.56"], "heights_over_the_clean_slab's_highest_atom_but_H_ang": [2.53, 2.23, 2.23, 2.22, 2.22, 3.34], "largest_move_of_a_slab_atom_but_H_ang": 0.11, "bader_charge_e": 1.64, "atoms'_Hirshfeld_moments_muB": [0.0, 0.0, 0.0, 0.0, 0.0, 0.0], "moment_of_the_cell_muB": 0.0, "work_function_eV": 4.11, "binding_within_the_cluster_lifted_off_and_frozen_eV": 1.5, "binding_of_that_frozen_cluster_to_the_slab_eV": 5.86, "distance_to_its_periodic_image_ang": 5.9, "atoms_from_its_middle_ang": ["Zn 0.01 2.30 0.06", "Zn -1.32 -1.73 -0.23", "Zn 1.32 -1.73 -0.23", "Zn -2.43 0.56 -0.24", "Zn 2.42 0.56 -0.24", "Zn 0.00 0.04 0.88"], "nearest_slab_atoms_ang": ["H -1.43 -3.31 -1.36", "H 1.41 -3.31 -1.36", "H -1.27 1.50 -1.53", "H 1.26 1.49 -1.53", "H 0.00 3.79 -1.38", "H 0.00 -0.76 -1.56", "H 4.06 1.44 -1.34", "H -4.07 1.44 -1.34", "H -3.37 -1.28 -1.17", "H 3.36 -1.28 -1.17", "Ru -0.01 2.28 -2.50", "Ru -1.36 -0.11 -2.53", "Ru 1.35 -0.12 -2.53", "Ru 2.69 -2.43 -2.35", "Ru -2.70 -2.43 -2.35", "Ru 0.00 -2.47 -2.46", "Ru -4.03 -0.11 -2.37", "Ru 4.02 -0.11 -2.37", "Ru 2.71 2.23 -2.42", "Ru -2.71 2.23 -2.42", "H 3.99 -3.28 -1.39", "H -4.00 -3.28 -1.39", "H 2.70 3.76 -1.40"]}, "reacted": {"shape": "three-dimensional", "distances_between_neighbours_ang": [2.44, 2.47, 2.48, 2.6, 2.63, 2.63, 2.63, 2.65, 2.71, 2.88], "each_atom's_nearest_in_the_slab_ang": ["H 2.71, H 2.76", "H 1.96, H 2.12, Ru 2.64, Ru 2.77, Ru 2.80", "H 1.98, H 2.15, H 2.20, Ru 2.63, Ru 2.71, Ru 2.75", "H 2.32, Ru 2.59, Ru 2.59, Ru 2.65", "H 1.97, H 2.13, H 2.21, Ru 2.63, Ru 2.69, Ru 2.75", "H 1.79, H 1.98, Ru 2.66, Ru 2.79, Ru 2.82"], "heights_over_the_clean_slab's_highest_atom_but_H_ang": [3.28, 2.25, 2.22, 2.07, 2.21, 2.31], "slab_bonds_parted": {"H–Ru": 3}, "largest_move_of_a_slab_atom_but_H_ang": 0.19, "bader_charge_e": 1.65, "atoms'_Hirshfeld_moments_muB": [0.0, 0.0, 0.0, 0.0, 0.0, 0.0], "moment_of_the_cell_muB": 0.0, "work_function_eV": 4.17, "distance_to_its_periodic_image_ang": 6.1, "atoms_from_its_middle_ang": ["Zn -0.03 0.05 0.89", "Zn -1.74 -1.69 -0.14", "Zn 0.88 -2.01 -0.17", "Zn -1.91 1.01 -0.32", "Zn 2.19 0.27 -0.18", "Zn 0.61 2.37 -0.08"], "nearest_slab_atoms_ang": ["H 0.64 4.12 -0.48", "H -0.51 -1.12 -1.56", "H 3.63 1.03 -1.29", "H 0.93 -3.66 -1.27", "H 0.72 1.02 -1.52", "H -3.61 -1.52 -1.12", "H -1.14 3.01 -1.20", "H 2.83 -1.63 -1.10", "H -1.89 -3.64 -1.29", "H 2.32 3.40 -1.36", "Ru -3.22 1.84 -2.39", "Ru -1.90 -0.44 -2.47", "Ru 2.19 -2.82 -2.30", "Ru 3.53 -0.49 -2.31", "Ru -0.56 1.89 -2.42", "Ru 2.21 1.86 -2.35", "Ru -0.51 -2.84 -2.35", "Ru 0.87 -0.49 -2.46", "Ru 0.81 4.18 -2.20", "H -4.52 1.10 -1.33", "Ru -3.20 -2.77 -2.27", "H -3.26 3.39 -1.39", "H 4.90 -1.15 -1.36", "H 3.50 -3.67 -1.32"]}}, "lone_adatom": {"binding_against_the_free_atom_eV": {"r²SCAN+rVV10": 0.7, "PBEsol": 0.69}, "in_r²SCAN+rVV10": {"each_atom's_nearest_in_the_slab_ang": ["H 1.98, H 1.98, H 1.98, Ru 2.61, Ru 2.61, Ru 2.61"], "heights_over_the_clean_slab's_highest_atom_but_H_ang": [2.09], "largest_move_of_a_slab_atom_but_H_ang": 0.05, "bader_charge_e": 0.46, "atoms'_Hirshfeld_moments_muB": [0.0], "moment_of_the_cell_muB": 0.0, "work_function_eV": 4.58}}, "free_atom's_unpaired_electrons": {"r²SCAN+rVV10": 0.0, "RPBE": 0.0, "PBEsol": 0.0}, "bulk_metal_cohesive_energy_eV": {"r²SCAN+rVV10": 1.69, "RPBE": 0.74, "PBEsol": 1.58}, "clean_slab_in_r²SCAN+rVV10": {"work_function_eV": 5.06}, "other_runs": "Those of the lone adatom, the clean slab and the other references are in this pair's record of two atoms, and each smaller cluster's in its own.", "notes_on_the_results": {"doubts": ["With 4, 5 and 6 Zn a learned potential gave a lower structure that came too near its periodic image, such as an endless chain, so a larger cell may hold a lower and longer shape.", "With 6 Zn a reacted structure lies lower in r²SCAN+rVV10, so the intact ones that the energies use are only metastable."]}, "run_times": ["relaxations with a learned potential, and not DFT, 5 runs (86 atoms): 1 to 33 s each on one shared H100.", "search for a cluster's structures on the learned potential PET-MAD-S v1.6.0 (86 atoms): 566 s on 8 vCPUs (AMD EPYC).", "search for a cluster's structures on the learned potential PET-OMat-S v1.0.0 (86 atoms): 442 s on 8 vCPUs (AMD EPYC).", "r²SCAN+rVV10 points of a first look at a cluster, in the DFT code, 13 runs (86 atoms): 10 to 16 s each on one H100.", "r²SCAN+rVV10 points of a first look at a cluster (first steps chosen on PET-OMat-S v1.0.0, corrected to them), in the DFT code, 6 runs (86 atoms): 16 to 20 s each on one H100.", "r²SCAN+rVV10 points of a first look at a cluster (first steps chosen on PET-MAD-S v1.6.0, corrected to them), in the DFT code, 7 runs (86 atoms): 19 to 39 s each on one H100.", "r²SCAN+rVV10 points that relax a cluster (first steps chosen on PET-MAD-S v1.6.0, corrected to them), in the DFT code, 2 runs (86 atoms): 16 to 20 s each on one H100.", "r²SCAN+rVV10 points that relax a cluster, with the search for lower states (first steps chosen on PET-MAD-S v1.6.0, corrected to them), in the DFT code (86 atoms): 82 s on one H100.", "r²SCAN+rVV10 points that relax a cluster, with the search for lower states (first steps chosen on PET-OMat-S v1.0.0, corrected to them), in the DFT code, 3 runs (86 atoms): 47 to 73 s each on one H100.", "r²SCAN+rVV10 points that relax a cluster, with the search for lower states, in the DFT code (86 atoms): 42 s on one H100.", "RPBE points that relax a cluster, with the search for lower states (first steps chosen on PET-MAD-S v1.6.0, corrected to them), in the DFT code (86 atoms): 40 s on one H100.", "PBEsol points that relax a cluster, with the search for lower states (first steps chosen on PET-MAD-S v1.6.0, corrected to them), in the DFT code (86 atoms): 37 s on one H100.", "r²SCAN+rVV10 single points of a cluster lifted off its slab, with the search for lower states, in the DFT code, 2 runs (6 atoms): 10 s each on one H100.", "RPBE points that relax a cluster, with the search for lower states (first steps chosen on PET-OMat-S v1.0.0, corrected to them), in the DFT code (86 atoms): 32 s on one H100.", "PBEsol points that relax a cluster, with the search for lower states (first steps chosen on PET-OMat-S v1.0.0, corrected to them), in the DFT code (86 atoms): 28 s on one H100."]}